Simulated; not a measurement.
{"series": "A free film of wurtzite (P6₃mc) AlN with (0001) faces, 6 layers of cations thick, in a 2×2 cell, at its crystal's own lattice, with n × (OH⁻ added on the polarisation's positive face and H⁺ added on its negative one) in the cell", "what_changes": "the number n", "about": "These values are gathered from the members' own records, and the series may have further members that aren't given here. A pair of members is compared in the methods that have both. The methods disagree on it if two put it in opposite orders, each by more than any stated margin, and it's otherwise too close to tell if one is within that margin. Signs are counted likewise. A percentage is null where the mean size is within the margin. Agreement between methods doesn't show that they're right.", "quantities": [{"quantity": "the film's energy over the compound's usual crystal, against free H2O at 0 K, in meV per cation", "methods_and_checks": ["Single points, in VASP unless another code is named, on r²SCAN+rVV10 structures that the learned potential PET-MAD searched, at 0 K with static nuclei. One-shot HSE06 is HSE06's energy and levels on r²SCAN+rVV10's orbitals, without self-consistency. It hasn't been checked against measurements. A search with twice the effort, from another seed, found a lower form, by over 0.02 J/m², in 3 of 34 films with an ending or moved ions that keep their phase. The largest gain was 0.09 J/m², or 8% of their mean surface energy. The records give the forms so found, but a film with no such start may have missed as much."], "members": [{"member": "n = 1", "note": "A film that we count as having left this phase is 0.59 J/m² lower in r²SCAN+rVV10. Its faces have over 11 μC/cm² of uncancelled charge. The gap of the film is closed in r²SCAN+rVV10, so electrons may have moved between its faces or into empty states. Its k-mesh is then too coarse, so its energies and the vacuum's step are unsure, and no band edge is given. Any faces with which it leaves its phase are passed over, so its faces needn't be those that it has at other thicknesses. The bare film that its change counts from is only metastable, 0.69 J/m² over one that has left the phase, in r²SCAN+rVV10.", "r²SCAN+rVV10": 428.4, "r²SCAN": 401.7, "PBEsol": 385.7, "LDA": 379.9}, {"member": "n = 2", "note": "Its faces have over 11 μC/cm² of uncancelled charge. The gap of the film is closed in r²SCAN+rVV10, so electrons may have moved between its faces or into empty states. Its k-mesh is then too coarse, so its energies and the vacuum's step are unsure, and no band edge is given. The bare film that its change counts from is only metastable, 0.69 J/m² over one that has left the phase, in r²SCAN+rVV10.", "r²SCAN+rVV10": 182.0, "r²SCAN": 159.8, "PBEsol": 154.1, "LDA": 141.4}, {"member": "n = 3", "note": "The bare film that its change counts from is only metastable, 0.69 J/m² over one that has left the phase, in r²SCAN+rVV10.", "r²SCAN+rVV10": -7.5, "r²SCAN": -26.1, "PBEsol": -19.1, "LDA": -39.6, "one-shot HSE06": -6.5, "HSE06": -7.2}, {"member": "n = 4", "note": "Its faces have over 11 μC/cm² of uncancelled charge. The gap of the film is closed in r²SCAN+rVV10, so electrons may have moved between its faces or into empty states. Its k-mesh is then too coarse, so its energies and the vacuum's step are unsure, and no band edge is given. The bare film that its change counts from is only metastable, 0.69 J/m² over one that has left the phase, in r²SCAN+rVV10.", "r²SCAN+rVV10": -39.8, "r²SCAN": -50.5, "PBEsol": -47.7, "LDA": -82.9}], "agreement": {"margin": 3.0, "all methods": {"on_each_member's_sign": {"agree": 4, "disagree": 0}, "on_each_pair's_order": {"agree": 6, "disagree": 0}}, "r²SCAN against r²SCAN+rVV10": {"on_each_member's_sign": {"agree": 4, "disagree": 0}, "on_each_pair's_order": {"agree": 6, "disagree": 0}, "mean_difference": -19.5, "mean_absolute_difference_as_percent_of_the_mean_size": 11.9, "mean_absolute_difference_in_changes_between_members_as_percent_of_their_mean_size": 3.2}, "PBEsol against r²SCAN+rVV10": {"on_each_member's_sign": {"agree": 4, "disagree": 0}, "on_each_pair's_order": {"agree": 6, "disagree": 0}, "mean_difference": -22.5, "mean_absolute_difference_as_percent_of_the_mean_size": 13.7, "mean_absolute_difference_in_changes_between_members_as_percent_of_their_mean_size": 7.6}, "LDA against r²SCAN+rVV10": {"on_each_member's_sign": {"agree": 4, "disagree": 0}, "on_each_pair's_order": {"agree": 6, "disagree": 0}, "mean_difference": -41.1, "mean_absolute_difference_as_percent_of_the_mean_size": 25.0, "mean_absolute_difference_in_changes_between_members_as_percent_of_their_mean_size": 3.2}}}, {"quantity": "the energy of the change from the bare film, against free H2O at 0 K, in eV for each pair of charges", "methods_and_checks": ["Single points, in VASP unless another code is named, on r²SCAN+rVV10 structures that the learned potential PET-MAD searched, at 0 K with static nuclei. One-shot HSE06 is HSE06's energy and levels on r²SCAN+rVV10's orbitals, without self-consistency. It hasn't been checked against measurements. A search with twice the effort, from another seed, found a lower form, by over 0.02 J/m², in 3 of 34 films with an ending or moved ions that keep their phase. The largest gain was 0.09 J/m², or 8% of their mean surface energy. The records give the forms so found, but a film with no such start may have missed as much."], "members": [{"member": "n = 1", "note": "A film that we count as having left this phase is 0.59 J/m² lower in r²SCAN+rVV10. Its faces have over 11 μC/cm² of uncancelled charge. The gap of the film is closed in r²SCAN+rVV10, so electrons may have moved between its faces or into empty states. Its k-mesh is then too coarse, so its energies and the vacuum's step are unsure, and no band edge is given. Any faces with which it leaves its phase are passed over, so its faces needn't be those that it has at other thicknesses. The bare film that its change counts from is only metastable, 0.69 J/m² over one that has left the phase, in r²SCAN+rVV10.", "r²SCAN+rVV10": -6.37, "r²SCAN": -6.296, "PBEsol": -5.768, "LDA": -6.32}, {"member": "n = 2", "note": "Its faces have over 11 μC/cm² of uncancelled charge. The gap of the film is closed in r²SCAN+rVV10, so electrons may have moved between its faces or into empty states. Its k-mesh is then too coarse, so its energies and the vacuum's step are unsure, and no band edge is given. The bare film that its change counts from is only metastable, 0.69 J/m² over one that has left the phase, in r²SCAN+rVV10.", "r²SCAN+rVV10": -6.142, "r²SCAN": -6.051, "PBEsol": -5.664, "LDA": -6.022}, {"member": "n = 3", "note": "The bare film that its change counts from is only metastable, 0.69 J/m² over one that has left the phase, in r²SCAN+rVV10.", "r²SCAN+rVV10": -5.61, "r²SCAN": -5.521, "PBEsol": -5.161, "LDA": -5.462}, {"member": "n = 4", "note": "Its faces have over 11 μC/cm² of uncancelled charge. The gap of the film is closed in r²SCAN+rVV10, so electrons may have moved between its faces or into empty states. Its k-mesh is then too coarse, so its energies and the vacuum's step are unsure, and no band edge is given. The bare film that its change counts from is only metastable, 0.69 J/m² over one that has left the phase, in r²SCAN+rVV10.", "r²SCAN+rVV10": -4.402, "r²SCAN": -4.287, "PBEsol": -4.043, "LDA": -4.356}], "agreement": {"margin": 0.03, "all methods": {"on_each_member's_sign": {"agree": 4, "disagree": 0}, "on_each_pair's_order": {"agree": 6, "disagree": 0}}, "r²SCAN against r²SCAN+rVV10": {"on_each_member's_sign": {"agree": 4, "disagree": 0}, "on_each_pair's_order": {"agree": 6, "disagree": 0}, "mean_difference": 0.0923, "mean_absolute_difference_as_percent_of_the_mean_size": 1.6, "mean_absolute_difference_in_changes_between_members_as_percent_of_their_mean_size": 1.9}, "PBEsol against r²SCAN+rVV10": {"on_each_member's_sign": {"agree": 4, "disagree": 0}, "on_each_pair's_order": {"agree": 6, "disagree": 0}, "mean_difference": 0.472, "mean_absolute_difference_as_percent_of_the_mean_size": 8.4, "mean_absolute_difference_in_changes_between_members_as_percent_of_their_mean_size": 11.8}, "LDA against r²SCAN+rVV10": {"on_each_member's_sign": {"agree": 4, "disagree": 0}, "on_each_pair's_order": {"agree": 6, "disagree": 0}, "mean_difference": 0.091, "mean_absolute_difference_as_percent_of_the_mean_size": 1.6, "mean_absolute_difference_in_changes_between_members_as_percent_of_their_mean_size": 5.8}}}, {"quantity": "the vacuum's level beside the polarisation's negative face, over that beside its positive one, in eV", "methods_and_checks": ["Single points, in VASP unless another code is named, on r²SCAN+rVV10 structures that the learned potential PET-MAD searched, at 0 K with static nuclei. One-shot HSE06 is HSE06's energy and levels on r²SCAN+rVV10's orbitals, without self-consistency. It hasn't been checked against measurements. A search with twice the effort, from another seed, found a lower form, by over 0.02 J/m², in 3 of 34 films with an ending or moved ions that keep their phase. The largest gain was 0.09 J/m², or 8% of their mean surface energy. The records give the forms so found, but a film with no such start may have missed as much. With hydrogen on the faces, the levels depend on which of several nearly tied arrangements is lowest. In 33 of our first 94 watered films with several forms, those within 0.1 eV of each other differed by over 0.5 eV in the vacuum's step, and by up to 1.9 eV, or 30% of an ionisation energy."], "members": [{"member": "n = 1", "note": "A film that we count as having left this phase is 0.59 J/m² lower in r²SCAN+rVV10. Its faces have over 11 μC/cm² of uncancelled charge. The gap of the film is closed in r²SCAN+rVV10, so electrons may have moved between its faces or into empty states. Its k-mesh is then too coarse, so its energies and the vacuum's step are unsure, and no band edge is given. Any faces with which it leaves its phase are passed over, so its faces needn't be those that it has at other thicknesses. The bare film that its change counts from is only metastable, 0.69 J/m² over one that has left the phase, in r²SCAN+rVV10.", "r²SCAN+rVV10": 3.46, "r²SCAN": 3.53, "PBEsol": 3.24, "LDA": 3.32}, {"member": "n = 2", "note": "Its faces have over 11 μC/cm² of uncancelled charge. The gap of the film is closed in r²SCAN+rVV10, so electrons may have moved between its faces or into empty states. Its k-mesh is then too coarse, so its energies and the vacuum's step are unsure, and no band edge is given. The bare film that its change counts from is only metastable, 0.69 J/m² over one that has left the phase, in r²SCAN+rVV10.", "r²SCAN+rVV10": 3.04, "r²SCAN": 3.11, "PBEsol": 2.74, "LDA": 2.67}, {"member": "n = 3", "note": "The bare film that its change counts from is only metastable, 0.69 J/m² over one that has left the phase, in r²SCAN+rVV10.", "r²SCAN+rVV10": -1.6, "r²SCAN": -1.61, "PBEsol": -1.56, "LDA": -1.55}, {"member": "n = 4", "note": "Its faces have over 11 μC/cm² of uncancelled charge. The gap of the film is closed in r²SCAN+rVV10, so electrons may have moved between its faces or into empty states. Its k-mesh is then too coarse, so its energies and the vacuum's step are unsure, and no band edge is given. The bare film that its change counts from is only metastable, 0.69 J/m² over one that has left the phase, in r²SCAN+rVV10.", "r²SCAN+rVV10": -2.15, "r²SCAN": -2.18, "PBEsol": -2.09, "LDA": -2.08}], "agreement": {"margin": 0.05, "all methods": {"on_each_member's_sign": {"agree": 4, "disagree": 0}, "on_each_pair's_order": {"agree": 6, "disagree": 0}}, "r²SCAN against r²SCAN+rVV10": {"on_each_member's_sign": {"agree": 4, "disagree": 0}, "on_each_pair's_order": {"agree": 6, "disagree": 0}, "mean_difference": 0.025, "mean_absolute_difference_as_percent_of_the_mean_size": 1.8, "mean_absolute_difference_in_changes_between_members_as_percent_of_their_mean_size": 1.8}, "PBEsol against r²SCAN+rVV10": {"on_each_member's_sign": {"agree": 4, "disagree": 0}, "on_each_pair's_order": {"agree": 6, "disagree": 0}, "mean_difference": -0.105, "mean_absolute_difference_as_percent_of_the_mean_size": 6.0, "mean_absolute_difference_in_changes_between_members_as_percent_of_their_mean_size": 6.2}, "LDA against r²SCAN+rVV10": {"on_each_member's_sign": {"agree": 4, "disagree": 0}, "on_each_pair's_order": {"agree": 6, "disagree": 0}, "mean_difference": -0.0975, "mean_absolute_difference_as_percent_of_the_mean_size": 6.1, "mean_absolute_difference_in_changes_between_members_as_percent_of_their_mean_size": 7.0}}}, {"quantity": "the polar shift in the film's middle, as a percentage of the crystal's", "methods_and_checks": ["Single points, in VASP unless another code is named, on r²SCAN+rVV10 structures that the learned potential PET-MAD searched, at 0 K with static nuclei. One-shot HSE06 is HSE06's energy and levels on r²SCAN+rVV10's orbitals, without self-consistency. It hasn't been checked against measurements. A search with twice the effort, from another seed, found a lower form, by over 0.02 J/m², in 3 of 34 films with an ending or moved ions that keep their phase. The largest gain was 0.09 J/m², or 8% of their mean surface energy. The records give the forms so found, but a film with no such start may have missed as much. With hydrogen on the faces, the levels depend on which of several nearly tied arrangements is lowest. In 33 of our first 94 watered films with several forms, those within 0.1 eV of each other differed by over 0.5 eV in the vacuum's step, and by up to 1.9 eV, or 30% of an ionisation energy."], "members": [{"member": "n = 1", "note": "A film that we count as having left this phase is 0.59 J/m² lower in r²SCAN+rVV10. Its faces have over 11 μC/cm² of uncancelled charge. The gap of the film is closed in r²SCAN+rVV10, so electrons may have moved between its faces or into empty states. Its k-mesh is then too coarse, so its energies and the vacuum's step are unsure, and no band edge is given. Any faces with which it leaves its phase are passed over, so its faces needn't be those that it has at other thicknesses. The bare film that its change counts from is only metastable, 0.69 J/m² over one that has left the phase, in r²SCAN+rVV10.", "r²SCAN+rVV10": 48.0}, {"member": "n = 2", "note": "Its faces have over 11 μC/cm² of uncancelled charge. The gap of the film is closed in r²SCAN+rVV10, so electrons may have moved between its faces or into empty states. Its k-mesh is then too coarse, so its energies and the vacuum's step are unsure, and no band edge is given. The bare film that its change counts from is only metastable, 0.69 J/m² over one that has left the phase, in r²SCAN+rVV10.", "r²SCAN+rVV10": 82.0}, {"member": "n = 3", "note": "The bare film that its change counts from is only metastable, 0.69 J/m² over one that has left the phase, in r²SCAN+rVV10.", "r²SCAN+rVV10": 105.0}, {"member": "n = 4", "note": "Its faces have over 11 μC/cm² of uncancelled charge. The gap of the film is closed in r²SCAN+rVV10, so electrons may have moved between its faces or into empty states. Its k-mesh is then too coarse, so its energies and the vacuum's step are unsure, and no band edge is given. The bare film that its change counts from is only metastable, 0.69 J/m² over one that has left the phase, in r²SCAN+rVV10.", "r²SCAN+rVV10": 114.0}]}]}